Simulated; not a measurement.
{"property": "segregation of a dopant, solute or vacancy to a planar fault", "host": "TiN", "host_structure": "rock-salt", "fault": "coherent twin boundary through the cations on (1 1 1)", "guest": "Al on a site of Ti", "series": ["Guests on sites of Ti at the coherent twin boundary through the cations on (1 1 1) in rock-salt TiN"], "definition": "A segregation energy is that of the cell with the guest at a site, less that with it at the reference, 7.4 Å from the fault's middle. A negative one means that the fault binds the guest. The crystal is mirrored across the boundary.", "method": "r²SCAN, with plane waves and PAW, in a fixed periodic cell of 252 sites, in which the faults lie 17 Å apart and the guest 9.0 Å from its images. The learned potential PET-MAD, which knows no charge, relaxed 12 starts, with the guest or its neighbours pushed off each site. r²SCAN relaxed every atom, from each ideal site, keeping each start's symmetry. The plane waves faded out smoothly about a cutoff of 510 eV, with Gaussian smearing of 0.2 eV, and energies are taken to zero width. It was relaxed on 3×3×1 k-points, and its energy is on 8×8×2. The DFT code's search for lower electronic states ran on each final structure, on the coarser mesh, and included magnetic ones. PBEsol and RPBE repeated the main sites as single points on r²SCAN's structures, at 480 and 480 eV. The structures were scaled by 0.993 for PBEsol and 1.010 for RPBE, which brings the pure host to that functional's own volume. There is no spin–orbit coupling, and no vibration or temperature. Neighbours are listed out to 2.58 Å, or to 1.22 times the nearest one's distance if that is more. The guest was also pushed 0.3 Å and relaxed again, at the twin's own site along the normal and both ways in the plane, and at the farthest site along the normal.", "known_errors": "These segregation energies haven't been checked against measurements. Wider or longer cells, or denser k-meshes, moved the energies of ten substitutional solutes in nonmagnetic elemental metals by 0.005 eV (5%) on average, and at most by 0.02. Larger cells weren't tried in compounds. A search with three times the starts and no symmetry changed one of 13 cases drawn at random, none of them an interstitial, by over 0.01 eV. That was Ni in TiN, by 0.06, which can leave its site in several directions. A metal's expansion is an estimate, corrected by the finer mesh's stress and a guessed stiffness, and can differ by 0.05 Å from its relaxed structure's.", "segregation_energy_on_the_site_nearest_the_fault's_middle_eV": {"r2SCAN": 1.209, "PBEsol": 1.073, "RPBE": 1.048}, "agreement": "The methods agree on the sign. They span 0.161, or 15% of their mean size.", "lowest_site_near_the_fault": {"height_ang": -2.48, "segregation_energy_eV": {"r2SCAN": -0.123, "PBEsol": -0.11, "RPBE": -0.107}}, "sites": [{"height_ang": 0.0, "segregation_energy_eV": {"r2SCAN": 1.209, "PBEsol": 1.073, "RPBE": 1.048}, "r2SCAN": {"without_the_guest": {"neighbours_ang": "6 N at 2.159", "bader_charge_e": 1.68}, "neighbours_ang": "6 N at 2.115", "move_off_the_site_ang": 0.0, "bader_charge_e": 2.5, "segregation_on_the_coarser_mesh_eV": 1.127}}, {"height_ang": -2.48, "segregation_energy_eV": {"r2SCAN": -0.123, "PBEsol": -0.11, "RPBE": -0.107}, "r2SCAN": {"without_the_guest": {"neighbours_ang": "3 N at 2.096, 3 N at 2.116", "bader_charge_e": 1.88}, "neighbours_ang": "3 N at 2.021, 3 N at 2.060", "move_off_the_site_ang": 0.0, "bader_charge_e": 2.54, "segregation_on_the_coarser_mesh_eV": -0.146}}, {"height_ang": -4.94, "segregation_energy_eV": {"r2SCAN": 0.006}, "r2SCAN": {"without_the_guest": {"neighbours_ang": "3 N at 2.113, 3 N at 2.126", "bader_charge_e": 1.82}, "neighbours_ang": "6 N at 2.045", "move_off_the_site_ang": 0.02, "bader_charge_e": 2.54, "segregation_on_the_coarser_mesh_eV": -0.029}}, {"height_ang": -7.37, "role": "the reference", "stands_at_eV": 0.0, "r2SCAN": {"without_the_guest": {"neighbours_ang": "3 N at 2.111, 3 N at 2.120", "bader_charge_e": 1.83}, "neighbours_ang": "3 N at 2.040, 3 N at 2.047", "move_off_the_site_ang": 0.02, "bader_charge_e": 2.54}}], "change_in_the_fault's_energy_for_each_percent_of_those_sites_mJ_per_m2": {"about": "It's an estimate for dilute guests spread at random, with no segregation. One part sums the energies on the 3 atomic planes of Ti nearest the fault, and is uncertain by about 0.4, from the reference alone. The other is from the fault's own stress, as each per cent changes the lattice by −0.035%, taken as alike along all axes.", "r2SCAN": 17.6, "its_parts": {"from_the_sites": 19.9, "from_the_lattice": -2.3}}, "relaxation_volume_at_the_reference_from_the_cell's_pressure_r2SCAN_ang3": -2.0, "clean_fault_r2SCAN": {"energy_mJ_per_m2": 437, "expansion_along_the_normal_ang": 0.09, "volume_for_each_site_ang3": 9.53}, "perfect_crystal_r2SCAN": {"space_group": "Fm-3m (225)", "unstrained_cell_to_which_the_indices_refer": {"a_ang": 4.232, "b_ang": 4.232, "c_ang": 4.232, "alpha": 90.0, "beta": 90.0, "gamma": 90.0}, "bulk_modulus_at_fixed_shape_and_sites_GPa": 296}, "structures_r2SCAN": {"about": "The atoms are those nearest the guest, in Å from it, with z along the fault's normal.", "cell_ang": [[8.978, 0.0, 0.0], [-4.489, 7.775, 0.0], [0.0, 0.0, 34.388]], "at_a_height_of_0.0_ang": ["Al 0.000 0.000 0.000", "N -1.462 -0.844 -1.274", "N -1.462 -0.844 1.274", "N 0.000 1.688 -1.274", "N 0.000 1.688 1.274", "N 1.462 -0.844 -1.274", "N 1.462 -0.844 1.274", "Ti 1.502 2.612 0.000", "Ti -1.511 -2.607 0.000", "Ti 3.013 -0.005 0.000", "Ti 1.511 -2.607 0.000", "Ti -3.013 -0.005 0.000", "Ti -1.502 2.612 0.000", "Ti 1.495 0.863 -2.492", "Ti 1.495 0.863 2.492", "Ti 0.000 -1.726 -2.492", "Ti 0.000 -1.726 2.492", "Ti -1.495 0.863 -2.492", "Ti -1.495 0.863 2.492", "N 2.991 1.727 -1.292", "N 2.991 1.727 1.292", "N 0.000 -3.454 -1.292", "N 0.000 -3.454 1.292", "N -2.991 1.727 -1.292", "N -2.991 1.727 1.292", "N 0.000 0.000 -3.714", "N 0.000 0.000 3.714"], "at_the_reference": ["Al 0.000 0.000 0.000", "N -1.447 -0.835 -1.171", "N 0.000 1.670 -1.171", "N 1.447 -0.835 -1.171", "N 1.444 0.834 1.186", "N 0.000 -1.668 1.186", "N -1.444 0.834 1.186", "Ti -1.496 -0.864 2.450", "Ti 1.502 0.867 -2.445", "Ti 0.000 1.728 2.450", "Ti 0.000 -1.734 -2.445", "Ti 1.496 -0.864 2.450", "Ti -1.502 0.867 -2.445", "Ti 1.503 2.603 0.017", "Ti -1.503 -2.603 0.017", "Ti 3.006 0.000 0.017", "Ti 1.503 -2.603 0.017", "Ti -3.006 0.000 0.017", "Ti -1.503 2.603 0.017", "N 0.000 0.000 -3.651", "N 2.993 1.728 -1.211", "N 0.000 -3.456 -1.211", "N -2.993 1.728 -1.211", "N 2.993 -1.728 1.229", "N 0.000 3.456 1.229", "N -2.993 -1.728 1.229", "N 0.000 0.000 3.682"]}, "run_times": ["r²SCAN relaxation of the perfect crystal, in the DFT code (2 atoms): 21 s on 8 vCPUs (AMD EPYC).", "a search of a boundary's structures on the learned potential PET-MAD (28 atoms): 35 s on 16 vCPUs (Intel Xeon).", "r²SCAN relaxation of a fault, with single points of it and of the perfect crystal, in the DFT code (28 atoms): 541 s on 16 vCPUs (AMD EPYC).", "a search of a guest's sites and forms on the learned potential PET-MAD (252 atoms): 76 s on 16 vCPUs (AMD EPYC).", "r²SCAN runs of the wide cell without a guest, in the DFT code, 2 runs (252 atoms): 278 to 843 s each on 16 vCPUs (AMD EPYC, Intel Xeon).", "r²SCAN relaxation and single point of a guest at one site, in the DFT code, 8 runs (252 atoms): 1,061 to 2,162 s each on 32 vCPUs (AMD EPYC, Intel Xeon).", "PBEsol search for the perfect crystal's volume, in the DFT code (2 atoms): 8 s on 8 vCPUs (AMD EPYC).", "PBEsol single points on r²SCAN's structures, in the DFT code, 3 runs (252 atoms): 1,273 to 2,085 s each on 16 vCPUs (AMD EPYC 9755, Intel Xeon, Intel Xeon 6975P-C).", "RPBE search for the perfect crystal's volume, in the DFT code (2 atoms): 6 s on 8 vCPUs (AMD EPYC).", "RPBE single points on r²SCAN's structures, in the DFT code, 3 runs (252 atoms): 800 to 3,877 s each on 16 vCPUs (AMD EPYC, AMD EPYC 9755, Intel Xeon)."]}